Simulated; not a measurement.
{"formula": "LiRaP", "space_group": "Pnma", "property": "band gap", "method": {"name": "HSE06, without phonons or spin–orbit coupling, but for the values that name the coupling", "program": "dft", "known_error": "In our tests on 150 semiconductors to which it gave 1 to 4 eV, HSE06 missed the measured gap by 0.3 eV on average, and was up to about 1 eV too narrow in ionic ones."}, "notes": ["HSE06's band edges were sought on its k-mesh, at points where the ground state's bands lie at or near their edges, and where its own levels pointed to a narrower gap. So a place that symmetry doesn't fix is usually taken from those bands, and is only rough.", "The change that spin–orbit coupling makes to the gap is from HSE06 made self-consistent with it.", "Coordinates of k are in the reciprocal axes of the conventional cell.", "The remaining notes are on the crystal's structure and ground state.", "Nearly all the compounds of Ra from which the hull is built are copies of like elements' compounds, so a missing competing phase is likelier than usual."], "structure": {"cell": {"a": 7.799, "b": 4.455, "c": 9.464}, "sites": [["Li", "4c", 0.1099, 0.25, 0.0249], ["Ra", "4c", 0.01, 0.25, 0.6903], ["P", "4c", 0.2887, 0.25, 0.4213]], "relaxed_in": "r²SCAN+rVV10", "starting_structure": "a guess, made by putting other elements into another crystal's structure, with its cell estimated from like compounds, by learned potentials and a fit to DFT's volumes"}, "values": {"band_gap_eV": 1.52, "gap_type": "indirect", "valence_top_at": "zone-boundary point k = (0.5, 0, 0.5)", "conduction_bottom_at": "near k = (0, 0.47, 0)", "least_direct_gap_eV": 1.77, "least_direct_gap_at": "Γ", "band_gap_with_spin_orbit_eV": 1.5, "least_direct_gap_with_spin_orbit_eV": 1.75}, "ground_state": {"method": "r²SCAN+rVV10", "program": "dft", "energy_above_hull_meV_per_atom": 0, "band_gap_eV": 1.18, "band_gap_with_spin_orbit_eV": 1.18, "magnetic_order": "none"}, "run_times": {"this_property": ["HSE06 single point with band energies (12 atoms, 54 k-points, bands at 10 k-points): 44 s on 32 vCPUs (Intel Xeon).", "HSE06 single point with band energies (12 atoms, 18 k-points, bands at 2 k-points): 7 s on 16 vCPUs (AMD EPYC).", "HSE06+SOC single point with band energies (12 atoms, 18 k-points, bands at 2 k-points): 23 min on 32 vCPUs (Intel Xeon).", "Together these used 13 vCPU-hours."]}}